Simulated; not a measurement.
{"formula": "SrSnTe3", "space_group": "Pnma", "property": "plasma frequency and Fermi velocity", "method": {"name": "r²SCAN+rVV10", "program": "The DFT code and BoltzTraP2 26.3.1", "known_error": "In our tests on 28 metals, its plasma frequencies missed the measured ones by 13% in the median and were mostly too high, most of all in the magnets Fe and FeSn, at 1.7 and 2.6 times the measured."}, "notes": ["BoltzTraP2 interpolated the bands from 1060 irreducible k-points. The sums over the Fermi surface are at 300 K, without spin–orbit coupling. The plasma frequency is Drude's, unscreened. All electrons are taken to have one mean free path λ, which isn't calculated. Correlations that make electrons heavier are left out."], "structure": {"cell": {"a": 8.965, "b": 4.43, "c": 16.251}, "sites": [["Sr", "4c", 0.0951, 0.25, 0.1797], ["Sn", "4c", 0.3278, 0.25, 0.9335], ["Te", "4c", 0.1791, 0.25, 0.7772], ["Te", "4c", 0.3697, 0.25, 0.5015], ["Te", "4c", 0.4747, 0.25, 0.1142]], "relaxed_in": "r²SCAN+rVV10", "starting_structure": "a guess, made by putting other elements into another crystal's structure, and relaxing or resizing it with learned potentials"}, "values": {"plasma_frequency_eV": 2.06, "rms_fermi_velocity_1e5_m_per_s": 4.28, "resistivity_times_mean_free_path_1e-16_ohm_m2": 52.7, "lowest_plasma_frequency_eV": 1.2, "highest_plasma_frequency_eV": 2.97, "resistivity_times_mean_free_path_along_best_axis_1e-16_ohm_m2": 26.4, "resistivity_times_mean_free_path_along_worst_axis_1e-16_ohm_m2": 144}, "ground_state": {"method": "r²SCAN+rVV10", "program": "dft", "energy_above_hull_meV_per_atom": 38, "magnetic_order": "none"}, "notes_on_the_results": {"notes": ["The plasma frequency is 2.97 eV along b, 1.57 along a and 1.20 along c, with a root mean square of 2.06. On their own k-mesh, these sums have 0.29 states per eV and atom at the Fermi level.", "The resistivity times λ is 26.4 × 10⁻¹⁶ Ω m² along b, 82.6 along a and 144 along c, with a harmonic mean of 52.7."]}, "run_times": {"this_property": ["r²SCAN+rVV10 single point with band energies, 9 runs (20 atoms, 80 k-points): from 22 s (bands at 38 k-points) to 2.9 min (bands at 1,060 k-points) on 16 vCPUs (AMD EPYC), summing to 11 min.", "BoltzTraP2, band interpolation and Boltzmann transport, 5 runs (20 atoms, 7 bands): from 3 s (38 irreducible k-points) to 6 s (1,060 irreducible k-points) on 4 vCPUs (AMD EPYC), summing to 19 s.", "Together these used 3.0 vCPU-hours."]}}